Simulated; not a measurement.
{"property": "nucleation of a metal on a surface: a small cluster", "metal": "Ru", "atoms": 3, "substrate": "Si(110), with one H on each top Si atom", "series": ["Ru clusters on Si(110), with one H on each top Si atom, by the number of atoms", "Clusters of 3 atoms on Si(110), with one H on each top Si atom, by the metal", "Clusters of 3 Ru atoms, by the substrate"], "slab": "The slab was cut from the bulk crystal, with 5 atomic layers and an H-capped back. The lowest layer and its H are held. Its cell has 84 atoms.", "method": "Plane-wave PAW DFT, with a dipole correction, a 2×2 k-mesh shifted off Γ and 0.03 eV of Gaussian smearing, from which the energies are extrapolated to none. r²SCAN+rVV10 (cutoff 510 eV) chose the structures. PBEsol (510 eV) and rev-vdW-DF2 (510 eV) relaxed those again wherever they give a value, with no wider search. All are on r²SCAN+rVV10's lattice. In the DFT code each final energy had a search for lower electronic states with collinear spins, which doesn't try every magnetic order. There is no spin–orbit, zero-point or thermal term, and no vibrations were calculated. The free atom is in each method's lowest state, which needn't be the real atom's.", "search": "The learned potentials PET-MAD-S v1.6.0 and PET-OMat-S v1.0.0 (with D3) and a third one relaxed 530 random, grown and altered starts, and any that split or came within 4.3 Å of its periodic image was dropped. r²SCAN+rVV10 at 450 eV on a 1×1 k-mesh shifted off Γ began to relax 9 of their low structures, and went on with 3, of which 2 had the full settings. A potential also chose some of the relaxations' steps, but every structure here ends on DFT's own forces (at most 0.06 eV/Å, or 0.08 in the other relaxed methods).", "definitions": "On the learned potentials most of this metal's clusters break bonds of this surface, so flat and heaped ones aren't compared. The energies are of the lowest structure that was met by relaxing clusters onto the surface, and include any reaction, so the binding against free atoms is only a lower bound. A positive binding is a gain.", "known_errors": "This method missed our own marks against measurements. In r²SCAN+rVV10, dimers' binding on metals had a median error of 47% (0.09 eV; always guessing the measured median gives 34%), too strong in 6 of 14, with the right sign in 10 of 11 changes over 0.1 eV. Lone atoms' binding, nearly all on metals, had a median error of 26% (0.53 eV; always guessing the measured median gives 15%), too strong in 21 of 26, with the right sign in 48 of 62 changes over 0.1 eV. Whether the flat cluster of six is the lower gave the observed wetting in 50 of 59 pairs, and wrongly said 'wets' in 9 and 'does not wet' in 0, while guessing that metals alone are wetted gets 50. No nitride, silica or passivated face was among these. A search of twice the effort from another seed, on 5 random pairs of this sort, ended over 0.1 eV lower for 3 of 10 structures and as much higher for 1 (by at most 0.6 eV, or 4% of that one's binding against free atoms).", "doubts": ["Some of these results are doubtful; see the notes after them."], "energies_eV": {"energy per atom over the bulk metal": {"r²SCAN+rVV10": 1.36, "PBEsol": 0.98, "rev-vdW-DF2": 1.46}, "binding per atom, against free atoms": {"r²SCAN+rVV10": 5.31, "PBEsol": 6.79, "rev-vdW-DF2": 5.7}}, "structures_in_r²SCAN+rVV10": {"surface_cell_ang": [[11.53, 0.0], [0.0, 10.87]], "lowest": {"shape": "planar", "distances_between_neighbours_ang": [2.77, 2.79], "each_atom's_nearest_in_the_slab_ang": ["H 1.57, H 1.69, H 1.72, Si 2.33, Si 2.37, Si 2.54, Si 2.64", "Si 2.30, Si 2.33, Si 2.33, Si 2.38, Si 2.50, Si 2.51", "H 1.58, H 1.73, Si 2.30, Si 2.32, Si 2.40"], "heights_over_the_clean_slab's_highest_atom_but_H_ang": [0.58, -0.5, 0.46], "slab_bonds_parted": {"H–Si": 2}, "largest_move_of_a_slab_atom_but_H_ang": 0.61, "atoms'_Hirshfeld_moments_muB": [0.0, 0.0, 0.0], "moment_of_the_cell_muB": 0.0, "highest_filled_and_lowest_empty_level_on_the_mesh_from_the_vacuum_eV": [-4.86, -4.0], "binding_within_the_cluster_lifted_off_and_frozen_eV": 3.56, "binding_of_that_frozen_cluster_to_the_slab_eV": 12.38, "distance_to_its_periodic_image_ang": 7.2, "atoms_from_its_middle_ang": ["Ru -2.17 0.48 0.40", "Ru -0.02 -0.93 -0.68", "Ru 2.18 0.45 0.28"], "nearest_slab_atoms_ang": ["H -1.61 0.68 1.86", "H 1.70 0.32 1.78", "H -2.61 -0.95 1.18", "H -3.59 1.00 1.20", "H 3.63 0.84 1.14", "Si 0.02 0.32 -2.61", "Si 3.86 1.94 -0.21", "Si 0.03 1.29 0.03", "Si -1.99 -2.01 -0.08", "Si -3.86 1.96 -0.23", "Si 2.03 -1.93 0.01", "Si -1.95 -0.88 -2.25", "Si 1.97 -0.89 -2.22", "Si 0.04 -3.38 -0.04", "Si -1.82 3.04 -0.16", "Si 1.78 3.03 -0.15", "Si 3.87 0.53 -2.11", "Si -3.86 0.52 -2.11"]}}, "lone_adatom": {"in_r²SCAN+rVV10": {"each_atom's_nearest_in_the_slab_ang": ["H 1.58, H 1.62, Si 2.31, Si 2.46, Si 2.49, Si 2.50"], "heights_over_the_clean_slab's_highest_atom_but_H_ang": [-0.02], "slab_bonds_parted": {"H–Si": 2}, "largest_move_of_a_slab_atom_but_H_ang": 0.26, "atoms'_Hirshfeld_moments_muB": [0.0], "moment_of_the_cell_muB": 0.0, "highest_filled_and_lowest_empty_level_on_the_mesh_from_the_vacuum_eV": [-4.95, -3.93]}}, "free_atom's_unpaired_electrons": {"r²SCAN+rVV10": 4.0, "PBEsol": 4.0, "rev-vdW-DF2": 4.0, "HSE06+D3(BJ)": 4.0}, "bulk_metal_cohesive_energy_eV": {"r²SCAN+rVV10": 6.67, "PBEsol": 7.77, "rev-vdW-DF2": 7.16}, "clean_slab_in_r²SCAN+rVV10": {"band_edges_from_the_vacuum_on_a_2x2_mesh_through_Gamma_eV": [-4.82, -3.58]}, "other_runs": "Those of the lone adatom, the clean slab and the other references are in this pair's record of two atoms, and each smaller cluster's in its own.", "notes_on_the_results": {"doubts": ["Where a surface reacts, a wider search often finds a lower lone adatom, and this one has had none. So no binding of a lone adatom, or against one, is given.", "On the learned potentials, bonds of the slab parted under 100% of the clusters of four that were let down on it. Such structures are many, so a lower one may well have been missed, for the lone adatom too."]}, "run_times": ["relaxations with a learned potential, and not DFT, 2 runs (87 atoms): 12 to 25 s each on one shared H100.", "search for a cluster's structures on the learned potential PET-MAD-S v1.6.0 (87 atoms): 1,767 s on 8 vCPUs (AMD EPYC).", "search for a cluster's structures on the learned potential PET-OMat-S v1.0.0 (87 atoms): 990 s on 8 vCPUs (AMD EPYC).", "r²SCAN+rVV10 points of a first look at a cluster, in the DFT code, 5 runs (87 atoms): 152 to 257 s each on 8 vCPUs (AMD EPYC, AMD EPYC 9755).", "r²SCAN+rVV10 points of a first look at a cluster (first steps chosen on PET-MAD-S v1.6.0, corrected to them), in the DFT code, 2 runs (87 atoms): 202 to 246 s each on 8 vCPUs (AMD EPYC 9755).", "r²SCAN+rVV10 points of a first look at a cluster (first steps chosen on PET-OMat-S v1.0.0, corrected to them), in the DFT code, 2 runs (87 atoms): 438 to 454 s each on 8 vCPUs (Intel Xeon).", "r²SCAN+rVV10 points that relax a cluster (first steps chosen on PET-MAD-S v1.6.0, corrected to them), in the DFT code, 2 runs (87 atoms): 55 to 114 s each on 8 vCPUs (AMD EPYC, Intel Xeon).", "r²SCAN+rVV10 points that relax a cluster (first steps chosen on PET-OMat-S v1.0.0, corrected to them), in the DFT code (87 atoms): 103 s on 8 vCPUs (Intel Xeon).", "r²SCAN+rVV10 points that relax a cluster, with the search for lower states (first steps chosen on PET-MAD-S v1.6.0, corrected to them), in the DFT code (87 atoms): 350 s on 16 vCPUs (AMD EPYC 9755).", "r²SCAN+rVV10 points that relax a cluster, with the search for lower states (first steps chosen on PET-OMat-S v1.0.0, corrected to them), in the DFT code (87 atoms): 295 s on 16 vCPUs (Intel Xeon).", "PBEsol points that relax a cluster, with the search for lower states (first steps chosen on PET-MAD-S v1.6.0, corrected to them), in the DFT code (87 atoms): 148 s on 16 vCPUs (Intel Xeon 6975P-C).", "rev-vdW-DF2 points that relax a cluster, with the search for lower states (first steps chosen on PET-MAD-S v1.6.0, corrected to them), in the DFT code (87 atoms): 174 s on 16 vCPUs (Intel Xeon 6975P-C).", "r²SCAN+rVV10 single points of a cluster lifted off its slab, with the search for lower states, in the DFT code (3 atoms): 360 s on 8 vCPUs (AMD EPYC 9755)."]}